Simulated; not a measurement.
{"series": "Guests in Nb₂N, on the N site", "what_changes": "the guest", "about": "These values are gathered from the members' own records, and the series may have further members that aren't given here. A pair of members is compared in the methods that have both. The methods disagree on it if two put it in opposite orders, each by more than any stated margin, and it's otherwise too close to tell if one is within that margin. Signs are counted likewise. A percentage is null where the mean size is within the margin. Agreement between methods doesn't show that they're right.", "quantities": [{"quantity": "the solution energy from the guest's element, with the replaced atom going to its own pure element, in eV", "methods_and_checks": ["Calculated in the DFT code at 0 K, at r²SCAN's structures, which began from a learned potential's search. The other methods are single points. These solution energies haven't been checked against measurements."], "members": [{"member": "Be", "r²SCAN": 4.0, "PBEsol": 4.29, "RPBE": 3.33, "optB86b-vdW": 4.17}, {"member": "Al", "r²SCAN": 6.55, "PBEsol": 6.95, "RPBE": 5.87, "optB86b-vdW": 6.71}, {"member": "Si", "r²SCAN": 4.6, "PBEsol": 4.82, "RPBE": 3.93, "optB86b-vdW": 4.78}, {"member": "Mn", "r²SCAN": 6.71, "PBEsol": 6.59, "RPBE": 5.67, "optB86b-vdW": 6.38}, {"member": "Co", "r²SCAN": 5.68, "PBEsol": 5.71, "RPBE": 4.84, "optB86b-vdW": 5.57}, {"member": "Ni", "r²SCAN": 5.35, "PBEsol": 5.6, "RPBE": 4.69, "optB86b-vdW": 5.46}, {"member": "Cu", "r²SCAN": 6.09, "PBEsol": 6.38, "RPBE": 5.47, "optB86b-vdW": 6.25}, {"member": "Zn", "r²SCAN": 6.3, "PBEsol": 6.63, "RPBE": 5.76, "optB86b-vdW": 6.49}, {"member": "Ga", "r²SCAN": 5.85, "PBEsol": 6.18, "RPBE": 5.34, "optB86b-vdW": 6.08}, {"member": "Ge", "r²SCAN": 5.43, "PBEsol": 5.66, "RPBE": 4.87, "optB86b-vdW": 5.6}, {"member": "Ru", "r²SCAN": 6.95, "PBEsol": 7.28, "RPBE": 6.15, "optB86b-vdW": 7.07}, {"member": "Rh", "r²SCAN": 6.5, "PBEsol": 6.82, "RPBE": 5.73, "optB86b-vdW": 6.63}, {"member": "Pd", "r²SCAN": 7.19, "PBEsol": 7.46, "RPBE": 6.46, "optB86b-vdW": 7.29}, {"member": "Ag", "r²SCAN": 8.88, "PBEsol": 9.12, "RPBE": 8.14, "optB86b-vdW": 8.94}, {"member": "Cd", "r²SCAN": 9.42, "PBEsol": 9.71, "RPBE": 8.79, "optB86b-vdW": 9.51}, {"member": "In", "r²SCAN": 9.32, "PBEsol": 9.71, "RPBE": 8.79, "optB86b-vdW": 9.53}, {"member": "Sn", "r²SCAN": 8.96, "PBEsol": 9.34, "RPBE": 8.34, "optB86b-vdW": 9.15}, {"member": "Sb", "r²SCAN": 8.7, "PBEsol": 9.01, "RPBE": 8.03, "optB86b-vdW": 8.86}, {"member": "Os", "r²SCAN": 7.53, "PBEsol": 7.87, "RPBE": 6.69, "optB86b-vdW": 7.61}, {"member": "Ir", "r²SCAN": 6.68, "PBEsol": 7.05, "RPBE": 5.89, "optB86b-vdW": 6.81}, {"member": "Pt", "r²SCAN": 6.73, "PBEsol": 7.18, "RPBE": 6.05, "optB86b-vdW": 6.95}, {"member": "Au", "r²SCAN": 8.07, "PBEsol": 8.48, "RPBE": 7.39, "optB86b-vdW": 8.27}, {"member": "Bi", "r²SCAN": 10.63, "PBEsol": 10.83, "RPBE": 9.91, "optB86b-vdW": 10.66}], "agreement": {"margin": 0.05, "PBEsol against r²SCAN": {"on_each_member's_sign": {"agree": 23, "disagree": 0}, "on_each_pair's_order": {"agree": 244, "disagree": 2, "too_close_to_tell": 7}, "mean_difference": 0.285, "mean_absolute_difference_as_percent_of_the_mean_size": 4.2, "mean_absolute_difference_in_changes_between_members_as_percent_of_their_mean_size": 6.6}, "RPBE against r²SCAN": {"on_each_member's_sign": {"agree": 23, "disagree": 0}, "on_each_pair's_order": {"agree": 242, "disagree": 3, "too_close_to_tell": 8}, "mean_difference": -0.695, "mean_absolute_difference_as_percent_of_the_mean_size": 9.9, "mean_absolute_difference_in_changes_between_members_as_percent_of_their_mean_size": 6.9}, "optB86b-vdW against r²SCAN": {"on_each_member's_sign": {"agree": 23, "disagree": 0}, "on_each_pair's_order": {"agree": 244, "disagree": 3, "too_close_to_tell": 6}, "mean_difference": 0.115, "mean_absolute_difference_as_percent_of_the_mean_size": 2.2, "mean_absolute_difference_in_changes_between_members_as_percent_of_their_mean_size": 6.0}}}]}